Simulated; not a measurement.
{"material": "P-6m2 NbN(10-11) on Fdd2 Ba₃P₄(010)", "family": "metals on semiconductors and insulators", "design": {"substrate": "Ba3P4", "film": "NbN P-6m2", "fit": 1}, "method": "One abrupt interface between two stoichiometric slabs in vacuum, at 0 K, with the film strained to the substrate. Indices are on the axes of each space group's standard setting. Each crystal was relaxed beforehand in r²SCAN+rVV10 in VASP. The learned potential PET-MAD ranked its faces and endings, and with D3 chose the arrangement, and but for magnetic metals and some other magnets set the film's thinning and inner displacements and each slab's far face, which DFT holds as they are. r²SCAN+rVV10 in our DFT code (PAW, 480 eV, dipole correction) relaxed up to 6 Å on each side of the interface, and the same atoms of each slab alone, for up to three pairs of endings. The values are those of the pair with the highest work of separation less the cost of its two cuts, which is the potential's less what the bare slabs gain in DFT. Band edges are those of the unstrained bulk crystals in HSE06, plus any spin–orbit shift from r²SCAN in VASP, lined up by the atoms' potentials in each slab's middle, and followed to the interface along any field there.", "check_against_measurements": {"summary": "The barriers were compared with published measurements on 249 pairs, whatever face was measured and with a pair's two barriers related by its measured gap, and were 0.45 eV off for electrons and 0.53 for holes (root mean square), with the largest misses on wide gaps. Their differences between two substrates under one metal beat predicting none, though for electrons only narrowly without the gaps of over 5 eV, but those between two metals on one substrate didn't: they were 0.44 eV off against 0.38, though 70% of those measured at 0.2 eV or more had the right sign. The works were compared with those of 62 pairs, mostly from liquid drops on ceramics or glass and then raised by 28% (the median by which the solid metals' calculated surface energies exceed their liquids' measured surface tensions), and were 0.76 J/m² too high on average, most of all on nitrides, SiC and diamond, and their differences were worse than predicting none (1.04 against 0.54 J/m²). The dipole is unchecked. Where two metals' barriers were calculated to differ by 0.65 eV or more, the measured difference was typically a third of that, so a ranking of metals is the calculation's, and may not hold in real contacts. The 25 electron barriers that were calculated at 0.6 eV or less, with 1.5 eV or more for holes, were 0.5 eV too low on average. About a fifth of the library was added after this comparison: most of its magnets, ordered alloys and semimetals, every crystal of over 24 atoms, and those with Pr, Nd or a noble gas. Eleven electron barriers with those metals, seven of them Cr's, were then 0.77 eV off, or 0.43 without Cr on BN, which was 2.2 eV too low. Three more were stopped unfinished.", "properties": {"electron barrier": {"bar": "missed, with an error in a change of substrate of 0.63 eV, against a bar of 0.40 and 1.31 for predicting no change", "least_change_taken_as_resolved": "0.65 eV"}, "hole barrier": {"bar": "missed, with an error in a change of substrate of 0.80 eV, against a bar of 0.40 and 1.71 for predicting no change", "least_change_taken_as_resolved": "0.8 eV"}}, "failed": {"a barrier's change between two metals on one substrate": "an error of 0.44 eV, against a bar of 0.40 and 0.38 for predicting no change", "work of separation": "an error in a change of 1.04 J/m², against a bar of 0.45 and 0.54 for predicting no change"}}, "known_limit": "Against measurements of liquid metals on crystals with a gap, this method's works of separation did worse than predicting no change. They are those of ideal, clean faces, and can be many times the measured ones, above all on diamond, SiC and nitrides. Our DFT code often warns that a k-mesh, which is shifted off Γ, lacks the crystal's symmetry. For 107 bulk crystals with that warning, the HSE06 gaps were within 0.1 eV of VASP's. Its effect on the slabs is untested.", "warnings": ["Nothing tests how far the two crystals would react in time, or whether this interface could be grown. Other faces, endings or oxygen contents can give very different values."], "caution": "Some of these results are doubtful; see the notes after them.", "substrate": {"formula": "Ba3P4", "space_group": "Fdd2", "lattice_lengths_A": [14.824, 18.217, 6.184], "face": "(010)", "cells_in_the_ending": 1, "outer_planes_before_relaxing": "BaP, BaP₂ at 1.5 Å, BaP at 2.9 Å", "on_the_relaxed_bare_face": "each element's outermost atom lies at a depth of 0.0 Å for Ba and 0.1 Å for P", "hse06_gap_eV": 1.07, "r2scan_rvv10_gap_without_spin_orbit_coupling_eV": 0.64, "spin_orbit_coupling_included": true, "bare_ionisation_energy_eV": 3.36, "bare_electron_affinity_eV": 2.29}, "film": {"formula": "NbN", "space_group": "P-6m2", "lattice_lengths_A": [2.948, 2.948, 2.873], "face": "(10-11)", "cells_in_the_ending": 1, "outer_planes_before_relaxing": "Nb, N at 0.3 Å, Nb at 1.9 Å, N at 2.2 Å", "on_the_relaxed_bare_face": "each element's outermost atom lies at a depth of 0.0 Å for Nb and 0.3 Å for N", "note": "The lattice lengths are the unstrained crystal's, and the bare levels the strained film's.", "bare_work_function_eV": 3.47}, "fit": "4 cells of NbN(10-11) on 1 of Ba₃P₄(010), with [1-210] along [001], in 45.8 Å² and 91 atoms; the film is strained by +4.9% and −3.6% in the plane and −0.3% along its normal", "values": {"electron_barrier_eV": 0.58, "hole_barrier_eV": 0.49, "work_of_separation_J_per_m2": 2.23, "shortest_distance_across_A": 2.54, "interface_dipole_eV": 0.6}, "standard_errors": {}, "definitions": {"electron_barrier_eV": "The substrate's conduction edge less the Fermi level.", "hole_barrier_eV": "The Fermi level less the substrate's valence edge.", "work_of_separation_J_per_m2": "The energy to part the interface into two relaxed slabs, with the film still strained.", "shortest_distance_across_A": "The shortest distance between an atom of the substrate and one of the film.", "interface_dipole_eV": "How far joining raises the film's levels against the substrate's, from where a common vacuum level puts them."}, "search": ["the learned potential PET-MAD, with D3's dispersion, relaxed 32 placings, and has a work of separation of 2.29 J/m² for this one", "Ba₃P₄ ends, before relaxing and in one cell of its face, in BaP, BaP₂ at 1.5 Å, BaP at 2.9 Å", "NbN ends, before relaxing and in one cell of its face, in Nb, N at 0.3 Å, Nb at 1.9 Å, N at 2.2 Å"], "other_endings": [], "bonding": "shortest distance across 2.54 Å (Nb–P, the film's atom first); contacts within 1.17 times their covalent radii and 0.7 Å of both atoms' shortest: Nb–P 10.9 per nm² at 2.54–2.85 Å", "structure": {"cell_A": [[6.184, 0.0, 0.0], [-3.092, 7.412, 0.0], [0.0, 0.0, 48.0]], "symbols": "Ba P P Ba P P Ba Ba P P Ba P P Ba Ba P P Ba P P Ba Ba P P Ba P P Ba Ba P P Ba P P Ba N Nb N Nb N Nb N Nb N Nb N Nb N Nb N Nb N Nb N Nb N Nb N Nb N Nb N Nb N Nb N Nb N Nb N Nb N Nb N Nb N Nb N Nb N Nb N Nb N Nb N Nb N Nb N Nb", "substrate_atoms": 35, "positions_from_the_learned_potential_A": [[1.75, 3.88, 6.69], [-1.36, 5.07, 6.76], [-0.04, 6.25, 8.09], [3.13, 7.27, 8.32], [3.07, 1.13, 8.03], [1.71, 2.29, 9.43], [-1.42, 3.57, 9.63], [0.05, 7.35, 11.18], [3.23, 5.96, 11.29], [-1.58, 4.86, 12.64], [1.55, 3.71, 12.69], [4.6, 2.55, 12.75], [3.22, 1.43, 14.09], [0.05, 0.08, 14.17], [-1.49, 3.78, 15.77], [1.68, 5.14, 15.86], [3.05, 6.26, 17.19], [3.1, 0.0, 17.25], [-0.04, 1.15, 17.3], [4.77, 2.27, 18.64], [1.6, 3.63, 18.73], [-3.04, 7.33, 20.32], [0.13, 5.98, 20.41], [1.51, 4.86, 21.75], [-1.54, 3.71, 21.8], [1.51, 2.55, 21.86], [0.24, 1.49, 23.36], [3.21, 0.1, 23.36], [1.58, 4.05, 24.76], [-1.64, 5.14, 24.49], [0.66, 5.87, 27.64], [-2.56, 7.1, 26.59], [3.67, 0.61, 27.09], [2.17, 2.18, 27.63], [-1.09, 3.33, 26.82], [0.75, 6.19, 41.31], [2.3, 0.18, 41.06], [3.84, 0.76, 39.48], [0.75, 6.04, 39.18], [-0.8, 6.55, 37.57], [3.84, 0.71, 37.25], [2.29, 1.23, 35.68], [-0.8, 6.5, 35.35], [0.75, 7.01, 33.77], [2.29, 1.17, 33.45], [-0.79, 5.38, 31.89], [0.75, 6.97, 31.52], [2.28, 0.04, 30.06], [0.75, 1.62, 29.68], [-0.8, 2.48, 41.31], [3.84, 3.89, 41.06], [-0.8, 4.47, 39.48], [-0.8, 2.34, 39.18], [3.84, 2.85, 37.57], [-0.8, 4.41, 37.25], [3.84, 4.93, 35.68], [3.84, 2.79, 35.35], [-0.8, 3.3, 33.78], [3.84, 4.87, 33.45], [3.83, 1.68, 31.87], [-0.8, 3.25, 31.51], [3.85, 3.75, 30.0], [2.3, 5.35, 29.62], [-2.35, 6.19, 41.31], [5.39, 0.18, 41.06], [0.75, 0.76, 39.48], [-2.35, 6.04, 39.18], [2.29, 6.55, 37.57], [0.74, 0.71, 37.25], [5.38, 1.23, 35.68], [2.29, 6.5, 35.35], [-2.35, 7.01, 33.78], [5.38, 1.17, 33.45], [2.28, 5.39, 31.86], [-2.35, 6.95, 31.53], [5.41, 0.04, 30.01], [3.82, 1.63, 29.6], [2.29, 2.48, 41.31], [0.75, 3.89, 41.06], [2.29, 4.47, 39.48], [2.29, 2.34, 39.18], [0.74, 2.85, 37.57], [2.29, 4.41, 37.25], [0.74, 4.93, 35.68], [0.74, 2.79, 35.35], [2.29, 3.31, 33.77], [0.74, 4.88, 33.45], [0.75, 1.68, 31.88], [2.29, 3.26, 31.51], [0.73, 3.74, 30.04], [-0.81, 5.37, 29.67]], "relaxed_positions_A": [[1.75, 3.88, 6.69], [-1.36, 5.07, 6.76], [-0.04, 6.25, 8.09], [3.13, 7.27, 8.32], [3.07, 1.13, 8.03], [1.71, 2.29, 9.43], [-1.42, 3.57, 9.63], [0.05, 7.35, 11.18], [3.23, 5.96, 11.29], [-1.58, 4.86, 12.64], [1.55, 3.71, 12.69], [4.6, 2.55, 12.75], [3.22, 1.43, 14.09], [0.05, 0.08, 14.17], [-1.49, 3.78, 15.77], [1.68, 5.14, 15.86], [3.05, 6.26, 17.19], [3.1, 0.0, 17.25], [-0.04, 1.15, 17.3], [4.77, 2.27, 18.64], [1.6, 3.63, 18.73], [-3.04, 7.33, 20.32], [0.13, 5.98, 20.41], [1.51, 4.86, 21.75], [-1.54, 3.71, 21.8], [1.51, 2.55, 21.86], [0.23, 1.47, 23.34], [3.19, 0.08, 23.3], [1.56, 4.02, 24.78], [-1.58, 5.09, 24.51], [0.64, 5.91, 27.7], [-2.62, 7.19, 26.4], [3.63, 0.62, 27.0], [2.14, 2.13, 27.67], [-1.17, 3.39, 26.9], [0.75, 6.18, 41.36], [2.3, 0.17, 41.1], [3.84, 0.75, 39.53], [0.75, 6.04, 39.22], [-0.8, 6.55, 37.62], [3.84, 0.7, 37.3], [2.3, 1.22, 35.72], [-0.8, 6.49, 35.4], [0.75, 7.02, 33.82], [2.3, 1.18, 33.5], [-0.79, 5.39, 31.94], [0.76, 6.98, 31.58], [2.28, 0.07, 30.15], [0.74, 1.62, 29.73], [-0.8, 2.47, 41.36], [3.85, 3.88, 41.1], [-0.79, 4.46, 39.53], [-0.79, 2.33, 39.22], [3.84, 2.84, 37.62], [-0.8, 4.4, 37.3], [3.84, 4.92, 35.72], [3.84, 2.78, 35.4], [-0.8, 3.31, 33.82], [3.84, 4.87, 33.5], [3.84, 1.69, 31.92], [-0.8, 3.26, 31.57], [3.87, 3.76, 30.05], [2.32, 5.38, 29.68], [-2.34, 6.18, 41.36], [5.39, 0.17, 41.1], [0.75, 0.75, 39.53], [-2.34, 6.04, 39.22], [2.3, 6.55, 37.62], [0.75, 0.7, 37.3], [5.39, 1.22, 35.72], [2.3, 6.49, 35.4], [-2.34, 7.01, 33.83], [5.39, 1.18, 33.5], [2.29, 5.38, 31.91], [-2.35, 6.97, 31.6], [5.4, 0.05, 30.11], [3.84, 1.63, 29.66], [2.3, 2.47, 41.36], [0.76, 3.88, 41.1], [2.3, 4.46, 39.53], [2.3, 2.33, 39.22], [0.75, 2.84, 37.62], [2.3, 4.4, 37.3], [0.75, 4.92, 35.72], [0.75, 2.78, 35.4], [2.3, 3.31, 33.82], [0.75, 4.88, 33.49], [0.75, 1.69, 31.94], [2.3, 3.26, 31.56], [0.74, 3.75, 30.09], [-0.82, 5.41, 29.73]], "largest_force_eV_per_A": 0.063}, "notes_on_the_results": {"warnings": ["The joined cell has rearranged, moving an atom of P in Ba₃P₄ by 1.6 Å, and another search could end elsewhere.", "The crystals have begun to react or mix, and the values include that. These atoms have lost at least half of their shortest bonds to their own crystal, and are bonded to the other: 1 P of Ba₃P₄ (from P to Nb)."]}, "run_times": ["structure search with the learned potential PET-MAD and D3 (91 atoms): 205 s on 16 vCPUs (AMD EPYC).", "r²SCAN+rVV10 potentials and edges of a bulk crystal in our DFT code (14 atoms): 18 s on 16 vCPUs (Intel Xeon).", "HSE06 band edges of a bulk crystal in our DFT code (14 atoms): 19 s on 16 vCPUs (AMD EPYC).", "r²SCAN+rVV10 relaxation of a slab in our DFT code, 3 runs (35 to 91 atoms): 47 to 189 s each on 16 vCPUs (AMD EPYC, Intel Xeon).", "r²SCAN+rVV10 single point of a slab in our DFT code, 3 runs (35 to 91 atoms): 20 to 191 s each on 16 vCPUs (AMD EPYC)."]}